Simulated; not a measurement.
{"formula": "La10Ga3As3", "space_group": "P-62m", "property": "plasma frequency and Fermi velocity", "method": {"name": "r²SCAN", "program": "The DFT code and BoltzTraP2 26.3.1", "known_error": "In our tests on 28 metals, its plasma frequencies missed the measured ones by 13% in the median and were mostly too high, most of all in the magnets Fe and FeSn, at 1.7 and 2.6 times the measured."}, "notes": ["BoltzTraP2 interpolated the bands from 616 irreducible k-points. The sums over the Fermi surface are at 300 K, without spin–orbit coupling. The plasma frequency is Drude's, unscreened. All electrons are taken to have one mean free path λ, which isn't calculated. Correlations that make electrons heavier are left out.", "These are the figures of the magnetic order that is given, and can change much with that order."], "caution": "The crystal's structure or ground state is in some doubt; see the notes after the results.", "structure": {"cell": {"a": 9.058, "c": 6.8}, "sites": [["La", "3f", 0.2531, 0, 0], ["La", "3g", 0.7531, 0, 0.5], ["La", "4h", "1/3", "2/3", 0.2666], ["Ga", "3f", 0.6087, 0, 0], ["As", "3g", 0.3831, 0, 0.5]], "relaxed_in": "r²SCAN", "starting_structure": "a guess, made by putting other elements into a known structure and scaling its cell"}, "values": {"plasma_frequency_eV": 1.57, "rms_fermi_velocity_1e5_m_per_s": 1.92, "resistivity_times_mean_free_path_1e-16_ohm_m2": 41.5, "lowest_plasma_frequency_eV": 1.52, "highest_plasma_frequency_eV": 1.6, "resistivity_times_mean_free_path_along_best_axis_1e-16_ohm_m2": 40.8, "resistivity_times_mean_free_path_along_worst_axis_1e-16_ohm_m2": 42.8, "spin_polarisation_of_current_percent": -11}, "ground_state": {"method": "r²SCAN", "program": "dft", "energy_above_hull_meV_per_atom": 86, "magnetic_order": "ferromagnetic", "kind_of_order_is_decided_in_this_method": false}, "notes_on_the_results": {"notes": ["The plasma frequency is 1.60 eV in the ab plane and 1.52 along c, with a root mean square of 1.57.", "The resistivity times λ is 40.8 × 10⁻¹⁶ Ω m² in the ab plane and 42.8 along c, with a harmonic mean of 41.5.", "The mean plasma frequency is 1.05 eV for the majority spin and 1.17 eV for the minority spin, which add in squares. In these sums the two spins have 0.34 and 0.44 states per eV and atom, with root-mean-square velocities of 1.93 and 1.91 × 10⁵ m/s. With one relaxation time, the current's spin polarisation is 11%, in favour of the minority spin.", "The remaining notes are on the crystal's structure and ground state.", "The magnetic order is undecided, since the lowest states are too close to rank with confidence. DFT often gives a metal weak moments that the real one lacks, so this one's may not be real."]}, "run_times": {"this_property": ["r²SCAN single point with band energies, 9 runs (16 atoms, 288 k-points, spin-polarised): from 62 s (bands at 20 k-points) to 12 min (bands at 320 k-points) on 16 vCPUs, summing to 35 min.", "BoltzTraP2, band interpolation and Boltzmann transport, 5 runs (16 atoms): from 4 s (21 bands, 20 irreducible k-points) to 17 s (23 bands, 616 irreducible k-points) on 4 vCPUs (AMD EPYC), summing to 36 s.", "Together these used 9.3 vCPU-hours."]}}